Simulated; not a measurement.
{"film": "amorphous InGaZnO₄ (cooled at 3 K/ps)", "defect": "an oxygen vacancy", "series": "Oxygen vacancies in amorphous InGaZnO₄ (cooled at 3 K/ps), from site to site", "method": "Plane-wave PAW DFT in our DFT code, at the one k-point (¼, ¼, ¼) and at the film's own fixed lattice. r²SCAN found the structures, with the middle of a smooth cutoff at 330 eV in the searches and then at 540 eV. HSE06, DD-PBE0 and HISS are single points at those structures, at 510 eV. DD-PBE0 has 1/ε∞ = 0.275 of exact exchange, by the film's calculated ε∞, and HISS is a double range-separated hybrid. An even number of electrons was relaxed without spin, and then tested for a lower magnetic state in r²SCAN, but in the hybrids only at saddles with a narrow gap. \"HSE06, relaxed\" is no single point, but has each structure converged again in HSE06. At each charge DFT relaxed starting structures about the site, and for a full shell that stayed there a learned potential proposed more. The lowest form at the site was taken, which needn't be the lowest in the cell. Where hops were searched, it then settled, step by step, into any lower minimum that it reaches with its electrons kept, either over less than 0.2 eV or, if that minimum is no hop away, by a way no higher than its lowest hop. Values are for the settled form unless they say otherwise. A vacancy lies at that O site of the perfect film which is left over when all O are matched to those by the least movement, so it can move while trapped electrons stay on some of the same metals. An ionised one often settles at another site, and its main level then includes that move. Annealing, which wasn't done, would let an ionised one find lower sites and the glass close up further about it, and so raise its levels. A hop moves an O or H by over 1.5 Å to another site, or changes what an H is bonded to. It keeps any trapped electrons at every minimum and saddle on its way, and in r²SCAN has a barrier back of at least 0.15 eV. Its barrier is r²SCAN's highest saddle over the start, with no zero-point energy or correction for images. Where it has several, those within 0.1 eV of that one were tested too, and some lower ones, as where its prefactor is large. Its rate adds the waiting time over any of them that lengthens the wait by a quarter or more in some method. An untested one may still be the slowest. A rate is along that one way, and counts no time in any minimum but the start. A hop's end may fall further. A single hop may be undone, so these aren't the activation energies of diffusion. Climbing-image nudged elastic bands (NEBs) ran towards the likeliest neighbouring minima. A saddle was sought at each hump, and any that converged was relaxed down both sides, until saddles, or NEBs with no hump, joined the two ends, or a few rounds had run. The lowest hops found are given, with each sort of end in turn. Rates are from harmonic transition-state theory with quantum modes and no thermal expansion, times Skodje and Truhlar's tunnelling factor for a parabolic barrier. A prefactor is one saddle's rate divided by exp(−barrier/kT), so it includes the zero-point energy, which the barrier leaves out. Every method's rate has r²SCAN's prefactor, in which any other mode within 15 cm⁻¹ of zero counts as 15. The modes are the whole cell's, at the lower cutoff. Structures and charges are r²SCAN's. In, Ga and Zn count as bonded to O within 2.65, 2.35 and 2.5 Å, and to H within 2.45, 2.2 and 2.25. A bond to O is broken or made if it passes that by 0.15 Å on both sides. Coordinates are in Å from the O, the vacant site, the H or the middle of two H.", "film's_making": "The film is modelled by 8 cubic, periodic and stoichiometric cells of 168 atoms, with no surface and no hydrogen of their own. A learned potential cooled each from a melt, at 3 K/ps from 1,900 to 700 K, at no pressure. r²SCAN relaxed the cells to zero pressure, though a cube keeps a shear stress of about 1 GPa, and aged them: it put a vacancy (neutral, and +2) or a proton at each O, or a hydride beside each metal atom, relaxed, undid that and relaxed again, and kept any form that was over 0.04 eV lower with no O–O or metal–metal bond. A wider search can still find lower ones. A sputtered or ALD film isn't made so, and its structure may differ.", "known_errors": "At 34 sites r²SCAN's search was repeated with twice the effort and another seed. Of their 50 lowest barriers, 37 stayed within 0.05 eV. The rest moved by a median of 24%, and three several-fold, mostly as the defect began in another form. At the full cutoff and with opposite finite differences, 12 hops' r²SCAN prefactors moved by 0.08 of a decade (root mean square; 20%), but the harmonic approximation itself wasn't tested. Converged again in cells eight times as large, in r²SCAN at the lower cutoff, 61 barriers moved by 0.10 eV (root mean square; 12% of their mean), and most where the defect rearranges the film widely. Nine more had saddles whose filled level lay over r²SCAN's conduction edge or within 0.3 eV of it, and at least four of those ionised. Even with their electrons kept at the defect, the nine fell by 25% on average (17% in HSE06 at those structures), and two by over 75%. At the same structures, 31 r²SCAN barriers differed in VASP by 0.05 eV (root mean square; 6%). Against the RPA at the same structures, 36 barriers of defects with H were on average 12% lower in r²SCAN, and 7 to 8% in HSE06 and DD-PBE0, while HISS's scattered by 12%. For 24 of bare vacancies, the root mean square difference was 5% in HSE06 and DD-PBE0, 10% in r²SCAN and 14% in HISS. ", "lab_check": "We found no measured barrier or rate that is known to be this defect's, so these values are unchecked. Models of films' anneals and transistors' drift that were built on like calculations have missed their tests against measurements.", "cell": {"atoms": "In24 Ga24 Zn24 O96", "side_Å": 12.8, "film's_density_g/cm³": 5.88}, "site": "cell 8, site 93 (In2GaZn), an O that was chosen at random, apart from its cell's others", "charges": [{"charge": "+2", "start": {"vacant_O_site_in_the_perfect_film,_which_isn't_the_chosen_one": {"its_metals_(and_how_many_O_each_has)": "Ga at 1.78 Å (4 O), In at 2.04 Å (6 O)", "Bader_charge_e": -1.29, "electron's_potential_energy_over_the_mean_at_O_eV": 0.7}}, "search": "21 relaxations at neighbouring places, 78 NEBs and 64 saddles", "hops": [{"hop": "the vacancy moves", "saddles_on_the_way": 3, "at_the_highest": "a rearrangement on the way", "film's_change": {"furthest_move": "O by 1.82 Å", "move_over_0.5_Å": "5 O, 1 In, 2 Ga and 3 Zn", "bonds_broken": "2 In–O, 2 Ga–O and 2 Zn–O", "bonds_made": "3 In–O, 2 Ga–O and 2 Zn–O"}, "saddle": {"its_unstable_mode_moves_most": "Ga", "moving_O's_metals": "In at 2.12 Å (5 O), Zn at 2.14 Å (4 O), In at 2.18 Å (5 O)", "atoms_within_3.5_Å_of_the_moving_O_xyz": "O 0.00 0.00 0.00; In -1.18 1.07 -1.40; Zn -0.30 -2.11 0.18; In -0.22 1.25 1.77; Ga 1.99 1.06 -1.42; O -0.99 2.58 0.28; O 0.64 1.81 -2.28; O 0.03 -2.12 2.10; O 0.75 -2.73 -1.31; O 2.99 -0.38 -1.55; O -1.14 0.12 -3.26; O 0.77 0.41 3.37", "imaginary_wavenumber_cm⁻¹": 127}, "end": {"metals_about_the_emptied_site": "In2GaZn"}, "end_over_the_start_eV": {"r²SCAN": 0.59, "HSE06": 0.63, "DD-PBE0": 0.65, "HISS": 0.69, "HSE06, relaxed": 0.65}, "barrier_eV": {"r²SCAN": 1.19, "HSE06": 1.24, "DD-PBE0": 1.27, "HISS": 1.36, "HSE06, relaxed": 1.27}, "barrier's_range_across_methods": {"eV": 0.17, "percent_of_their_mean": 13}, "zero-point_change_eV": -0.04, "rates": {"100 °C": {"prefactor_THz": 25.0, "log10_of_the_rate_per_second": {"r²SCAN": -2.7, "HSE06": -3.4, "DD-PBE0": -3.8, "HISS": -5.0, "HSE06, relaxed": -3.8}, "range_in_decades": 2.3}, "250 °C": {"prefactor_THz": 23.0, "log10_of_the_rate_per_second": {"r²SCAN": 1.9, "HSE06": 1.4, "DD-PBE0": 1.1, "HISS": 0.2, "HSE06, relaxed": 1.1}, "range_in_decades": 1.6}, "400 °C": {"prefactor_THz": 22.0, "log10_of_the_rate_per_second": {"r²SCAN": 4.4, "HSE06": 4.0, "DD-PBE0": 3.8, "HISS": 3.2, "HSE06, relaxed": 3.8}, "range_in_decades": 1.3}}}, {"hop": "the vacancy moves", "saddles_on_the_way": 3, "at_the_highest": "a rearrangement on the way", "film's_change": {"furthest_move": "O by 2.52 Å", "move_over_0.5_Å": "4 O, 1 Ga, 2 In and 3 Zn", "bonds_broken": "3 In–O, 1 Ga–O and 5 Zn–O", "bonds_made": "2 In–O, 1 Ga–O and 2 Zn–O"}, "saddle": {"its_unstable_mode_moves_most": "Ga", "moving_O's_metals": "In at 2.01 Å (5 O), In at 2.20 Å (6 O)", "atoms_within_3.5_Å_of_the_moving_O_xyz": "O 0.00 0.00 0.00; In -1.68 0.96 0.55; In 0.33 -1.69 1.36; Ga 0.53 0.77 -2.62; Zn 2.25 1.75 -0.06; O 1.40 2.01 1.61; O -1.60 -2.30 1.00; O 2.18 -0.87 1.98; O 1.60 -2.54 -0.70; O -2.99 -0.48 -0.81; O 1.46 -0.71 -2.69; O 1.85 1.89 -2.01; Zn -2.17 -2.40 -0.89; Ga 0.77 -2.40 -2.39", "imaginary_wavenumber_cm⁻¹": 141}, "end": {"metals_about_the_emptied_site": "In3"}, "end_over_the_start_eV": {"r²SCAN": 0.64, "HSE06": 0.69, "DD-PBE0": 0.73, "HISS": 0.86, "HSE06, relaxed": 0.7}, "barrier_eV": {"r²SCAN": 1.66, "HSE06": 1.76, "DD-PBE0": 1.82, "HISS": 2.02, "HSE06, relaxed": 1.78}, "barrier's_range_across_methods": {"eV": 0.35, "percent_of_their_mean": 20}, "zero-point_change_eV": -0.07, "rates": {"100 °C": {"prefactor_THz": 280.0, "log10_of_the_rate_per_second": {"r²SCAN": -8.0, "HSE06": -9.4, "DD-PBE0": -10.1, "HISS": -12.8, "HSE06, relaxed": -9.5}, "range_in_decades": 4.8}, "250 °C": {"prefactor_THz": 230.0, "log10_of_the_rate_per_second": {"r²SCAN": -1.7, "HSE06": -2.6, "DD-PBE0": -3.1, "HISS": -5.1, "HSE06, relaxed": -2.8}, "range_in_decades": 3.4}, "400 °C": {"prefactor_THz": 200.0, "log10_of_the_rate_per_second": {"r²SCAN": 1.9, "HSE06": 1.1, "DD-PBE0": 0.7, "HISS": -0.8, "HSE06, relaxed": 1.0}, "range_in_decades": 2.7}}}, {"hop": "the vacancy moves", "saddles_on_the_way": 4, "film's_change": {"furthest_move": "O by 2.55 Å", "move_over_0.5_Å": "5 O, 2 In, 1 Ga and 2 Zn", "bonds_broken": "6 In–O, 1 Ga–O and 6 Zn–O", "bonds_made": "6 In–O, 1 Ga–O and 3 Zn–O"}, "saddle": {"its_unstable_mode_moves_most": "Ga", "moving_O's_metals": "Ga at 1.82 Å (4 O), Zn at 1.95 Å (4 O), In at 2.15 Å (6 O)", "atoms_within_3.5_Å_of_the_moving_O_xyz": "O 0.00 0.00 0.00; Ga 0.22 -1.81 -0.01; Zn -0.48 1.83 0.49; In 0.57 0.23 -2.06; O -1.04 1.80 -1.51; Ga -2.22 0.45 -1.32; O 1.25 -1.83 -1.56; O -1.59 -0.84 -2.35; O -0.97 -1.06 2.68; O -1.40 -2.74 -0.29; O -1.66 1.84 1.95; O 2.33 1.47 -1.72; O 0.82 3.16 0.23; O 0.79 -3.03 1.22; Ga -0.89 0.69 3.20; In 2.64 2.23 0.27", "imaginary_wavenumber_cm⁻¹": 95}, "end": {"metals_about_the_emptied_site": "In2GaZn"}, "end_over_the_start_eV": {"r²SCAN": 2.16, "HSE06": 2.15, "DD-PBE0": 2.16, "HISS": 2.19, "HSE06, relaxed": 2.17}, "barrier_eV": {"r²SCAN": 2.34, "HSE06": 2.38, "DD-PBE0": 2.4, "HISS": 2.49, "HSE06, relaxed": 2.4}, "barrier's_range_across_methods": {"eV": 0.15, "percent_of_their_mean": 6}, "zero-point_change_eV": -0.02, "rates": {"100 °C": {"prefactor_THz": 18.0, "log10_of_the_rate_per_second": {"r²SCAN": -18.3, "HSE06": -18.9, "DD-PBE0": -19.2, "HISS": -20.4, "HSE06, relaxed": -19.2}, "range_in_decades": 2.1}, "250 °C": {"prefactor_THz": 19.0, "log10_of_the_rate_per_second": {"r²SCAN": -9.2, "HSE06": -9.6, "DD-PBE0": -9.8, "HISS": -10.7, "HSE06, relaxed": -9.9}, "range_in_decades": 1.5}, "400 °C": {"prefactor_THz": 20.0, "log10_of_the_rate_per_second": {"r²SCAN": -4.2, "HSE06": -4.5, "DD-PBE0": -4.7, "HISS": -5.4, "HSE06, relaxed": -4.7}, "range_in_decades": 1.2}}}]}, {"charge": "0", "start": {"vacant_O_site_in_the_perfect_film": {"its_metals_(and_how_many_O_each_has)": "Ga at 1.85 Å (4 O), Zn at 1.96 Å (4 O), In at 2.16 Å (5 O), In at 2.38 Å (6 O)", "Bader_charge_e": -1.3, "electron's_potential_energy_over_the_mean_at_O_eV": -0.63}, "trapped_electrons": {"of_the_highest_filled_level": "Zn with 3 O has 13% (and gains 0.37 e), Ga with 3 O has 13% (and gains 0.59 e), In with 4 O has 7% (and gains 0.29 e)", "closest_of_those_metals": "Zn–Ga at 2.57 Å, against 3.13 in the perfect film"}}, "search": "13 relaxations at neighbouring places, 23 NEBs and 23 saddles", "ionising": "It can give electrons to the conduction band. In r²SCAN the lowest such way found has its top 1.02 eV over the start. That is only an upper bound, and has no rate, since the band lies well over its true edge at this k-point. That way is lower than any hop that was found at this charge, so in r²SCAN it would probably ionise first.", "hops": [{"hop": "the vacancy moves", "saddles_on_the_way": 2, "film's_change": {"furthest_move": "O by 2.26 Å", "move_over_0.5_Å": "2 O, 1 In and 1 Zn", "bonds_broken": "3 In–O and 3 Zn–O", "bonds_made": "2 In–O, 1 Ga–O and 2 Zn–O"}, "saddle": {"its_unstable_mode_moves_most": "O", "moving_O's_metals": "In at 2.03 Å (4 O), In at 2.08 Å (4 O), Ga at 2.13 Å (4 O)", "atoms_within_3.5_Å_of_the_moving_O_xyz": "O 0.00 0.00 0.00; In 0.65 0.21 -1.91; In -1.30 1.04 1.26; Ga 1.56 0.83 1.20; O 2.73 -0.54 0.77; O 0.95 -1.89 -2.31; O 0.48 -2.92 1.21; O -1.54 -0.41 2.80; Zn 0.44 3.16 0.54; Ga 2.18 -2.26 1.10; O 2.62 1.03 -1.78; O 1.39 0.67 3.04", "imaginary_wavenumber_cm⁻¹": 73}, "end": {"trapped_electrons": {"of_the_highest_filled_level": "In with 3 O has 21% (and gains 0.74 e), Zn with 3 O has 17% (and gains 0.39 e)", "closest_of_those_metals": "In–Zn at 2.60 Å, against 3.36 in the perfect film"}, "metals_about_the_emptied_site": "In2Zn"}, "end_over_the_start_eV": {"r²SCAN": -0.37, "HSE06": -0.36, "DD-PBE0": -0.37, "HISS": -0.42, "HSE06, relaxed": -0.36}, "barrier_eV": {"r²SCAN": 1.51, "HSE06": 1.6, "DD-PBE0": 1.63, "HISS": 1.76, "HSE06, relaxed": 1.65}, "barrier's_range_across_methods": {"eV": 0.25, "percent_of_their_mean": 15}, "zero-point_change_eV": -0.01, "rates": {"100 °C": {"prefactor_THz": 17.0, "log10_of_the_rate_per_second": {"HSE06": -8.4, "DD-PBE0": -8.9, "HISS": -10.6}, "range_in_decades": 2.2}, "250 °C": {"prefactor_THz": 17.0, "log10_of_the_rate_per_second": {"HSE06": -2.2, "DD-PBE0": -2.5, "HISS": -3.7}, "range_in_decades": 1.5}, "400 °C": {"prefactor_THz": 17.0, "log10_of_the_rate_per_second": {"HSE06": 1.2, "DD-PBE0": 1.0, "HISS": 0.0}, "range_in_decades": 1.2}}, "notes": ["At the saddle, in r²SCAN and relaxed HSE06, the highest filled level lies over the conduction edge or within 0.3 eV of it, so in a larger cell the band may take its electrons."]}]}], "note_on_the_runs": "A run of rough relaxations has up to four, with the time of all and the steps of the longest.", "run_times": ["rough r²SCAN relaxations of a search, in our DFT code, 7 runs (167 atoms): 77 to 430 s each on 8 vCPUs (AMD EPYC).", "rough r²SCAN bands, with their saddles and descents, in our DFT code, 101 runs (167 atoms): 99 to 2,625 s each on 8 vCPUs (AMD EPYC, Intel Xeon).", "rough r²SCAN relaxations of a search, in our DFT code, 4 runs (167 atoms): 263 to 1,408 s each on 4 vCPUs (AMD EPYC, Intel Xeon).", "r²SCAN saddle search and single point, in our DFT code, 5 runs (167 atoms): 282 to 786 s each on 8 vCPUs (AMD EPYC, Intel Xeon).", "single points in HSE06, DD-PBE0, HISS, with the search for lower states, in our DFT code, 5 runs (167 atoms): 40 to 76 s each on one H100.", "HSE06 saddle search and single point, in our DFT code, 4 runs (167 atoms): 30 to 48 s each on one H100.", "r²SCAN relaxation and single point, in our DFT code, 4 runs (167 atoms): 275 to 497 s each on 8 vCPUs (AMD EPYC, Intel Xeon).", "HSE06 relaxation and single point, in our DFT code, 3 runs (167 atoms): 23 to 30 s each on one H100.", "the whole cell's rough r²SCAN force constants, by finite differences, in our DFT code, 5 runs (167 atoms): 160 to 206 s each on one H100.", "single points in HSE06, DD-PBE0, HISS, with the search for lower states, in our DFT code, 3 runs (167 atoms): 36 to 104 s each on one H200.", "the whole cell's rough r²SCAN force constants, by finite differences, in our DFT code, 3 runs (167 atoms): 154 to 178 s each on one H200.", "HSE06 relaxation and single point, in our DFT code (167 atoms): 25 s on one H200.", "single points in r²SCAN, HSE06, DD-PBE0, HISS, with the search for lower states, in our DFT code, 3 runs (167 atoms): 40 to 54 s each on one H100."]}